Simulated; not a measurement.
{"formula": "Ca5SiO4(AsO4)2", "space_group": "P2_12_12_1", "property": "Bader charges", "method": {"name": "r²SCAN, with Bader's analysis of the density", "program": "our DFT code", "known_error": "In our tests on over 100 crystals, our DFT code's and VASP's mean charges of an element differed by 0.01 e in the median, and by about 0.3 e at most, in perchlorates, where our DFT code's match a calculation with all the electrons."}, "notes": ["Sites are numbered by element in the order of the structure's list, and are given only where an element's atoms differ by 0.05 e or more.", "A Bader charge is not an oxidation state: in a salt it's usually smaller, and in an alloy it also counts how the atoms share the space.", "Our own script averages the atoms' charges, and gives any maximum of the density on a bond between two like atoms of a non-metal or metalloid to those atoms.", "The remaining notes are on the crystal's structure and ground state.", "The gap in r²SCAN is typically 20 to 30% too narrow, by our tests."], "structure": {"cell": {"a": 6.807, "b": 10.293, "c": 15.708}, "sites": [["Ca", "4a", 0.0765, 0.1568, 0.3573], ["Ca", "4a", 0.0949, 0.172, 0.6485], ["Ca", "4a", 0.1129, 0.5683, 0.3373], ["Ca", "4a", 0.1225, 0.5646, 0.6557], ["Ca", "4a", 0.2044, 0.191, 0.9955], ["Si", "4a", 0.1006, 0.8647, 0.3229], ["As", "4a", 0.1049, 0.8739, 0.6788], ["As", "4a", 0.2232, 0.5788, 0.9957], ["O", "4a", 0.0235, 0.0916, 0.506], ["O", "4a", 0.0205, 0.7723, 0.4007], ["O", "4a", 0.0346, 0.7763, 0.5979], ["O", "4a", 0.0622, 0.4729, 0.2054], ["O", "4a", 0.069, 0.4831, 0.7941], ["O", "4a", 0.1567, 0.765, 0.2451], ["O", "4a", 0.1595, 0.7738, 0.7604], ["O", "4a", 0.1841, 0.5745, 0.4971], ["O", "4a", 0.1883, 0.3525, 0.4067], ["O", "4a", 0.2057, 0.3571, 0.5901], ["O", "4a", 0.2138, 0.0513, 0.8612], ["O", "4a", 0.2132, 0.0327, 0.1393]], "relaxed_in": "r²SCAN", "starting_structure": "a guess, made by putting other elements into another crystal's structure, and relaxing or resizing it with learned potentials"}, "values": {"mean_charges_e": {"Ca": 1.64, "Si": 3.29, "As": 2.79, "O": -1.42}, "charges_of_unlike_sites_e": {"O1": -1.3, "O2": -1.62, "O3": -1.34, "O4": -1.62, "O5": -1.33, "O6": -1.63, "O7": -1.31, "O8": -1.33, "O9": -1.31, "O10": -1.33, "O11": -1.63, "O12": -1.31}, "mean_basin_volumes_Å3": {"Ca": 12.1, "Si": 2.8, "As": 7.7, "O": 16.2}}, "ground_state": {"method": "r²SCAN", "program": "our DFT code", "energy_above_hull_meV_per_atom": 0, "magnetic_order": "none"}, "run_times": {"this_property": ["Our DFT code, r²SCAN single point with Bader charges (80 atoms, 36 k-points): 65 s on 16 vCPUs (AMD EPYC)."]}}